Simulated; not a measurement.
{"formula": "Y6Si5", "space_group": "Ibam", "property": "orbital make-up of the electronic states", "method": {"name": "r²SCAN, with Löwdin's projections of the states", "program": "our DFT code", "known_error": "In our tests on 61 crystals, our DFT code and VASP agreed within 0.05 eV on a centre and 1 point on a share nine times in ten, but another choice of orbitals often changes a share by 10 to 60% of itself, and typically moves a centre by 0.1 eV, or by 0.3 for an early metal's d and 0.7 for a metal's p."}, "notes": ["Our DFT code projects the states on free atoms' orbitals, made orthogonal by Löwdin's method, and our own script averages over energy, so counts and shares are approximate.", "A shell's centre is the mean energy of the middle 80% of its filled states, over all its element's atoms, and its marks are the means around their 10% and 90% points. Its count includes its share of the bonds, so a formally empty shell has one too.", "Energies are from the Fermi level, and states are counted down to −17 eV. A shell may have gaps between its marks, so its centre is a mean and needn't be a level. Weight in a distant band can pull a mark far out, and the centre too.", "Densities of states are of both spins, and are converged to about 5%, except beside narrow peaks and in dips. Those at the Fermi level are averaged over about 0.1 eV, so beside a steep edge they take in its tail.", "The rest of the states lies in shells that aren't named, such as most elements' outer s, or in no orbital, as between the atoms. Most metals' empty p shells aren't projected on, so their neighbours' counts and shares take in part of that weight.", "The d shell of Y is wide enough to take in part of the neighbours' states, so its weight in the filled states and at the Fermi level can be too high."], "values": {"filled_shells": {"Y 4d": {"electrons_per_atom": 2.0, "centre_eV": -1.9, "lower_mark_eV": -6.3, "upper_mark_eV": -0.4}, "Si 3p": {"electrons_per_atom": 3.1, "centre_eV": -1.65, "lower_mark_eV": -3.1, "upper_mark_eV": -0.5}}, "states_at_the_fermi_level_per_eV_per_atom": 0.49, "mean_states_per_eV_per_atom_in_ranges_from_the_fermi_level": {"−1.5 to 0 eV": 0.89, "−0.3 to 0 eV": 0.58, "0 to 0.3 eV": 0.31, "0 to 1.5 eV": 0.42}, "shares_at_the_fermi_level_percent": {"Y 4d": 57, "Si 3p": 37, "the rest": 5}, "states_at_the_fermi_level_per_eV_per_atom_of_its_element": {"Y 4d": 0.52, "Si 3p": 0.4}}, "structure": {"cell": {"a": 8.696, "b": 19.178, "c": 6.286}, "sites": [["Y", "8g", 0, 0.3022, 0.25], ["Y", "8j", 0.1154, 0.1367, 0], ["Y", "8j", 0.2273, 0.4458, 0], ["Si", "4a", 0, 0, 0.25], ["Si", "8j", 0.0942, 0.5807, 0], ["Si", "8j", 0.1935, 0.7978, 0]], "relaxed_in": "r²SCAN", "starting_structure": "a guess, made by putting other elements into a known structure and scaling its cell"}, "ground_state": {"method": "r²SCAN", "program": "our DFT code", "energy_above_hull_meV_per_atom": 116, "magnetic_order": "none"}, "notes_on_the_results": {"notes": ["Within 1.5 eV of the Fermi level the density of states, per eV and atom and averaged over about 0.1 eV, is highest (1.22) at −0.80 eV. It stays above half of that from −2.18 to −0.53 eV, which reaches beyond those 1.5 eV. Within 1.5 eV of the Fermi level it is lowest (0.12) at +0.35 eV."]}, "run_times": {"this_property": ["Our DFT code, r²SCAN single point with density of states (22 atoms, 6×6×6 k-mesh, 11×11×11 k-mesh for the density of states): 1.7 min on 16 vCPUs (AMD EPYC)."]}}